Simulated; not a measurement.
{"formula": "In6IrCl10", "space_group": "P-1", "property": "orbital make-up of the electronic states", "method": {"name": "r²SCAN+rVV10, with Löwdin's projections of the states", "program": "our DFT code", "known_error": "In our tests on 61 crystals, our DFT code and VASP agreed within 0.05 eV on a centre and 1 point on a share nine times in ten, but another choice of orbitals often changes a share by 10 to 60% of itself, and typically moves a centre by 0.1 eV, or by 0.3 for an early metal's d and 0.7 for a metal's p."}, "notes": ["Our DFT code projects the states on free atoms' orbitals, made orthogonal by Löwdin's method, and our own script averages over energy, so counts and shares are approximate.", "A shell's centre is the mean energy of the middle 80% of its filled states, over all its element's atoms, and its marks are the means around their 10% and 90% points. Its count includes its share of the bonds, so a formally empty shell has one too.", "Energies are from the Fermi level, and states are counted down to −12 eV, or −17 for In 5s, In 5p and Cl 3p. A shell may have gaps between its marks, so its centre is a mean and needn't be a level. Weight in a distant band can pull a mark far out, and the centre too.", "Densities of states are of both spins, and are converged to about 5%, except beside narrow peaks and in dips. Those at the Fermi level are averaged over about 0.1 eV, so beside a steep edge they take in its tail.", "The rest of the states lies in shells that aren't named, such as most elements' outer s, or in no orbital, as between the atoms. Most metals' empty p shells aren't projected on, so their neighbours' counts and shares take in part of that weight.", "These states are calculated without spin–orbit coupling, which would split In 5p and Ir 5d."], "caution": "The crystal's structure or ground state is in some doubt; see the notes after the results.", "structure": {"cell": {"a": 7.054, "b": 8.267, "c": 8.755, "alpha": 97.56, "beta": 108.05, "gamma": 99.52}, "sites": [["In", "2i", 0.0533, 0.0212, 0.3093], ["In", "2i", 0.1062, 0.718, 0.9885], ["In", "2i", 0.3855, 0.1549, 0.1386], ["Ir", "1a", 0, 0, 0], ["Cl", "2i", 0.0459, 0.7997, 0.4812], ["Cl", "2i", 0.1969, 0.5321, 0.1909], ["Cl", "2i", 0.3226, 0.6102, 0.8206], ["Cl", "2i", 0.4251, 0.2027, 0.4443], ["Cl", "2i", 0.4238, 0.0858, 0.8279]], "relaxed_in": "r²SCAN+rVV10", "starting_structure": "a guess, made by putting other elements into another crystal's structure, and relaxing or resizing it with learned potentials"}, "values": {"filled_shells": {"In 5s": {"electrons_per_atom": 1.1, "centre_eV": -4.66, "lower_mark_eV": -9.5, "upper_mark_eV": -0.6}, "In 5p": {"electrons_per_atom": 1.4, "centre_eV": null, "lower_mark_eV": null, "upper_mark_eV": -0.9}, "Ir 5d": {"electrons_per_atom": 8.2, "centre_eV": -1.66, "lower_mark_eV": -3.2, "upper_mark_eV": -1.0}, "Cl 3p": {"electrons_per_atom": 5.4, "centre_eV": -3.17, "lower_mark_eV": -5.2, "upper_mark_eV": -1.9}}, "states_at_the_fermi_level_per_eV_per_atom": 0.14, "mean_states_per_eV_per_atom_in_ranges_from_the_fermi_level": {"−1.5 to 0 eV": 0.43, "−0.3 to 0 eV": 0.19, "0 to 0.3 eV": 0.19, "0 to 1.5 eV": 0.039}, "shares_at_the_fermi_level_percent": {"In 5s": 36, "Cl 3p": 36, "In 5p": 23, "Ir 5d": 1, "the rest": 5}, "states_at_the_fermi_level_per_eV_per_atom_of_its_element": {"In 5s": 0.15, "In 5p": 0.094, "Ir 5d": 0.019, "Cl 3p": 0.088}}, "ground_state": {"method": "r²SCAN+rVV10", "program": "our DFT code", "energy_above_hull_meV_per_atom": 43, "magnetic_order": "none"}, "notes_on_the_results": {"notes": ["Part of In 5p lies far down, among the s bands, which pull its lower mark down to −15.9 eV, and can pull its centre too, which comes out at −5.50 eV, so neither is given as a value.", "Within 1.5 eV of the Fermi level the density of states, per eV and atom and averaged over about 0.1 eV, is highest (0.82) at −1.20 eV. It stays above half of that from −1.53 to −0.88 eV, which reaches beyond those 1.5 eV. Within 1.5 eV of the Fermi level it is lowest (0.000) at +1.35 eV.", "The remaining notes are on the crystal's structure and ground state.", "The ground state's Fermi level lies about 0.3 eV below a gap of about 2.1 eV, with 1 hole between them for every 17 atoms.", "In our runs, under 1% of the halogen-rich crystals that began from a measured structure were metals without moments. So the real crystal may distort, split its valences or take moments, and have a gap, though HSE06 seldom opened one in such a metal's own structure."]}, "run_times": {"this_property": ["Our DFT code, r²SCAN+rVV10 single point with density of states (17 atoms, 150 k-points, 720-point k-mesh for the density of states): 3.6 min on 16 vCPUs (Intel Xeon)."]}}